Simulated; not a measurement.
{"material": "Pm-3m SmRh(110) on P6₃mc GaN(10-10)", "family": "metals on semiconductors and insulators", "design": {"substrate": "GaN", "film": "SmRh", "fit": 1}, "method": "One abrupt interface between two stoichiometric slabs in vacuum, at 0 K, with the film strained to the substrate. Indices are on the axes of each space group's standard setting. Each crystal was relaxed beforehand in r²SCAN+rVV10 in VASP. The learned potential PET-MAD ranked its faces and endings, and with D3 chose the arrangement, and but for magnetic metals and some other magnets set the film's thinning and inner displacements and each slab's far face, which DFT holds as they are. r²SCAN+rVV10 in our DFT code (PAW, 480 eV, dipole correction) relaxed up to 6 Å on each side of the interface, and the same atoms of each slab alone, for up to three pairs of endings. The values are those of the pair with the highest work of separation less the cost of its two cuts, which is the potential's less what the bare slabs gain in DFT. Band edges are those of the unstrained bulk crystals in HSE06, plus any spin–orbit shift from r²SCAN in VASP, lined up by the atoms' potentials in each slab's middle, and followed to the interface along any field there.", "check_against_measurements": {"summary": "The barriers were compared with published measurements on 249 pairs, whatever face was measured and with a pair's two barriers related by its measured gap, and were 0.45 eV off for electrons and 0.53 for holes (root mean square), with the largest misses on wide gaps. Their differences between two substrates under one metal beat predicting none, though for electrons only narrowly without the gaps of over 5 eV, but those between two metals on one substrate didn't: they were 0.44 eV off against 0.38, though 70% of those measured at 0.2 eV or more had the right sign. The works were compared with those of 62 pairs, mostly from liquid drops on ceramics or glass and then raised by 28% (the median by which the solid metals' calculated surface energies exceed their liquids' measured surface tensions), and were 0.76 J/m² too high on average, most of all on nitrides, SiC and diamond, and their differences were worse than predicting none (1.04 against 0.54 J/m²). The dipole is unchecked. Where two metals' barriers were calculated to differ by 0.65 eV or more, the measured difference was typically a third of that, so a ranking of metals is the calculation's, and may not hold in real contacts. The 25 electron barriers that were calculated at 0.6 eV or less, with 1.5 eV or more for holes, were 0.5 eV too low on average. About a fifth of the library was added after this comparison: most of its magnets, ordered alloys and semimetals, every crystal of over 24 atoms, and those with Pr, Nd or a noble gas. Eleven electron barriers with those metals, seven of them Cr's, were then 0.77 eV off, or 0.43 without Cr on BN, which was 2.2 eV too low. Three more were stopped unfinished.", "properties": {"electron barrier": {"bar": "missed, with an error in a change of substrate of 0.63 eV, against a bar of 0.40 and 1.31 for predicting no change", "least_change_taken_as_resolved": "0.65 eV"}, "hole barrier": {"bar": "missed, with an error in a change of substrate of 0.80 eV, against a bar of 0.40 and 1.71 for predicting no change", "least_change_taken_as_resolved": "0.8 eV"}}, "failed": {"a barrier's change between two metals on one substrate": "an error of 0.44 eV, against a bar of 0.40 and 0.38 for predicting no change", "work of separation": "an error in a change of 1.04 J/m², against a bar of 0.45 and 0.54 for predicting no change"}}, "warnings": ["The 4f electrons of Sm are held in the core, as for a trivalent atom, by pslibrary's PAW files with an added f projector that was set by agreement with VASP.", "Nothing tests how far the two crystals would react in time, or whether this interface could be grown. Other faces, endings or oxygen contents can give very different values."], "caution": "Some of these results are doubtful; see the notes after them.", "substrate": {"formula": "GaN", "space_group": "P6_3mc", "lattice_lengths_A": [3.182, 3.182, 5.183], "face": "(10-10)", "cells_in_the_ending": 1, "outer_planes_before_relaxing": "GaN, GaN at 0.9 Å, GaN at 2.8 Å", "on_the_relaxed_bare_face": "each element's outermost atom lies at a depth of 0.0 Å for N and 0.2 Å for Ga", "hse06_gap_eV": 3.2, "r2scan_rvv10_gap_without_spin_orbit_coupling_eV": 2.32, "spin_orbit_coupling_included": true, "bare_ionisation_energy_eV": 6.54, "bare_electron_affinity_eV": 3.34}, "film": {"formula": "SmRh", "space_group": "Pm-3m", "lattice_lengths_A": [3.468, 3.468, 3.468], "face": "(110)", "cells_in_the_ending": 1, "outer_planes_before_relaxing": "SmRh, SmRh at 2.5 Å", "on_the_relaxed_bare_face": "each element's outermost atom lies at a depth of 0.0 Å for Sm and 0.3 Å for Rh", "note": "The lattice lengths are the unstrained crystal's, and the bare levels the strained film's.", "bare_work_function_eV": 3.54}, "fit": "5 cells of SmRh(110) on 5 of GaN(10-10), with [1-11] along [1-21-3], in 82.5 Å² and 190 atoms; the film is strained by +1.4% and −4.3% in the plane and +1.5% along its normal", "values": {"electron_barrier_eV": 1.1, "hole_barrier_eV": 2.1, "work_of_separation_J_per_m2": 2.17, "shortest_distance_across_A": 2.15, "interface_dipole_eV": -0.9}, "standard_errors": {}, "definitions": {"electron_barrier_eV": "The substrate's conduction edge less the Fermi level.", "hole_barrier_eV": "The Fermi level less the substrate's valence edge.", "work_of_separation_J_per_m2": "The energy to part the interface into two relaxed slabs, with the film still strained.", "shortest_distance_across_A": "The shortest distance between an atom of the substrate and one of the film.", "interface_dipole_eV": "How far joining raises the film's levels against the substrate's, from where a common vacuum level puts them."}, "search": ["the learned potential PET-MAD, with D3's dispersion, relaxed 32 placings, and has a work of separation of 2.42 J/m² for this one", "GaN ends, before relaxing and in one cell of its face, in GaN, GaN at 0.9 Å, GaN at 2.8 Å", "SmRh ends, before relaxing and in one cell of its face, in SmRh, SmRh at 2.5 Å", "the potential has no spin, and was given Y in place of Sm"], "other_endings": [], "bonding": "shortest distance across 2.15 Å (Rh–N, the film's atom first); contacts within 1.17 times their covalent radii and 0.7 Å of both atoms' shortest: Rh–N 2.4 per nm² at 2.15–2.35 Å, Sm–N 6.1 per nm² at 2.29–3.14 Å, Rh–Ga 7.3 per nm² at 2.61–2.84 Å, Sm–Ga 8.5 per nm² at 2.79–3.26 Å", "structure": {"cell_A": [[3.182, 5.183, 0.0], [-12.729, 5.183, 0.0], [0.0, 0.0, 43.2]], "symbols": "Ga N Ga N Ga N Ga N Ga N Ga N Ga N Ga N Ga N Ga N Ga N Ga N Ga N Ga N Ga N Ga N Ga N Ga N Ga N Ga N Ga N Ga N Ga N Ga N Ga N Ga N Ga N Ga N Ga N Ga N Ga N Ga N Ga N Ga N Ga N Ga N Ga N Ga N Ga N Ga N Ga N Ga N Ga N Ga N Ga N Ga N Ga N Ga N Ga N Ga N Ga N Ga N Ga N Ga N Ga N Ga N Ga N Ga N Ga N Ga N Ga N Ga N Ga N Ga N Ga N Ga N Ga N Ga N Ga N Ga N Sm Rh Sm Rh Sm Rh Sm Rh Sm Rh Sm Rh Sm Rh Sm Rh Sm Rh Sm Rh Sm Rh Sm Rh Sm Rh Sm Rh Sm Rh Sm Rh Sm Rh Sm Rh Sm Rh Sm Rh Sm Rh Sm Rh Sm Rh Sm Rh Sm Rh", "substrate_atoms": 140, "positions_from_the_learned_potential_A": [[-9.55, 5.01, 7.28], [-6.36, 8.41, 7.01], [-7.95, 7.79, 7.82], [-7.96, 5.84, 7.89], [-11.14, 5.16, 9.79], [-7.96, 8.41, 9.74], [-9.55, 7.79, 10.64], [-9.55, 5.83, 10.65], [-9.55, 5.18, 12.49], [-6.36, 8.41, 12.49], [-7.96, 7.77, 13.41], [-7.96, 5.82, 13.41], [-11.14, 5.18, 15.25], [-7.96, 8.41, 15.25], [-9.55, 7.77, 16.17], [-9.55, 5.82, 16.17], [-9.55, 5.18, 18.01], [-6.36, 8.41, 18.01], [-7.96, 7.77, 18.92], [-7.96, 5.82, 18.92], [-11.14, 5.19, 20.76], [-7.94, 8.41, 20.75], [-9.55, 7.74, 21.58], [-9.52, 5.8, 21.68], [-9.51, 5.16, 23.54], [-6.38, 8.38, 23.56], [-8.14, 7.83, 24.35], [-7.94, 5.85, 24.54], [-6.37, 5.01, 7.28], [-6.36, 3.22, 7.01], [-4.77, 7.79, 7.82], [-4.77, 5.84, 7.89], [-7.96, 5.16, 9.79], [-4.77, 8.41, 9.74], [-6.36, 7.79, 10.64], [-6.37, 5.83, 10.65], [-6.36, 5.18, 12.49], [-6.36, 3.23, 12.49], [-4.77, 7.77, 13.41], [-4.77, 5.82, 13.41], [-7.96, 5.18, 15.25], [-4.77, 8.41, 15.25], [-6.36, 7.77, 16.17], [-6.36, 5.82, 16.17], [-6.36, 5.18, 18.01], [-6.36, 3.23, 18.01], [-4.77, 7.77, 18.92], [-4.77, 5.82, 18.92], [-7.94, 5.19, 20.75], [-4.77, 8.42, 20.77], [-6.36, 7.78, 21.68], [-6.36, 5.83, 21.69], [-6.37, 5.28, 23.54], [-6.34, 3.31, 23.54], [-4.73, 7.87, 24.52], [-4.81, 5.84, 24.63], [-3.18, 5.01, 7.28], [-3.18, 3.22, 7.01], [-4.77, 2.61, 7.82], [-1.59, 5.84, 7.89], [-4.77, 5.16, 9.79], [-4.77, 3.22, 9.74], [-6.36, 2.61, 10.64], [-3.18, 5.83, 10.65], [-3.18, 5.18, 12.49], [-3.18, 3.23, 12.49], [-4.77, 2.59, 13.41], [-1.59, 5.82, 13.41], [-4.77, 5.18, 15.25], [-4.77, 3.23, 15.25], [-3.18, 7.77, 16.17], [-3.18, 5.82, 16.17], [-3.18, 5.18, 18.01], [-3.18, 3.23, 18.01], [-4.77, 2.59, 18.92], [-1.59, 5.82, 18.92], [-4.76, 5.2, 20.76], [-4.78, 3.24, 20.76], [-6.37, 2.61, 21.67], [-3.2, 5.85, 21.72], [-3.21, 5.23, 23.6], [-3.15, 3.3, 23.41], [-4.69, 2.57, 24.22], [-1.56, 5.86, 24.34], [-9.55, 10.2, 7.28], [-9.55, 8.41, 7.01], [1.59, 2.61, 7.82], [-11.14, 5.84, 7.89], [1.59, 5.16, 9.79], [1.59, 3.22, 9.74], [0.0, 2.61, 10.64], [-0.0, 0.65, 10.65], [-9.55, 10.37, 12.49], [-9.55, 8.41, 12.49], [-11.14, 7.77, 13.41], [-11.14, 5.82, 13.41], [1.59, 5.18, 15.25], [1.59, 3.23, 15.25], [0.0, 2.59, 16.17], [0.0, 0.64, 16.17], [-9.55, 10.37, 18.01], [-9.55, 8.41, 18.01], [-11.14, 7.77, 18.92], [-11.14, 5.82, 18.92], [1.58, 5.18, 20.74], [1.57, 3.23, 20.75], [-0.01, 2.59, 21.7], [-0.02, 0.65, 21.64], [3.12, 5.21, 23.47], [-9.61, 8.44, 23.35], [-11.02, 7.68, 24.38], [-11.16, 5.76, 24.28], [-0.0, 5.01, 7.28], [0.0, 3.22, 7.01], [-1.59, 2.61, 7.82], [-1.59, 0.66, 7.89], [-1.59, 5.16, 9.79], [-1.59, 3.22, 9.74], [-3.18, 2.61, 10.64], [-0.0, 5.83, 10.65], [-0.0, 5.18, 12.49], [-0.0, 3.23, 12.49], [-1.59, 2.59, 13.41], [1.59, 5.82, 13.41], [-1.59, 5.18, 15.25], [-1.59, 3.23, 15.25], [-3.18, 2.59, 16.17], [0.0, 5.82, 16.17], [-0.0, 5.18, 18.01], [-0.0, 3.23, 18.01], [-1.59, 2.59, 18.92], [1.59, 5.82, 18.92], [-1.61, 5.2, 20.77], [-1.57, 3.25, 20.76], [-3.16, 2.58, 21.61], [0.01, 5.81, 21.68], [0.01, 5.14, 23.51], [0.0, 3.19, 23.64], [-1.7, 2.56, 24.48], [1.56, 5.81, 24.43], [-6.86, 7.2, 36.19], [-8.46, 4.61, 35.97], [-4.64, 8.24, 33.75], [-7.5, 8.75, 33.84], [-6.86, 7.2, 31.37], [-8.46, 4.61, 31.37], [-4.6, 8.27, 28.98], [-7.45, 8.75, 28.95], [-6.81, 7.12, 26.66], [-8.43, 4.59, 26.55], [-11.32, 5.13, 36.19], [-9.73, 7.72, 35.97], [-9.09, 6.16, 33.75], [0.77, 1.5, 33.84], [-11.32, 5.13, 31.37], [-9.73, 7.72, 31.37], [-9.08, 6.16, 28.98], [0.79, 1.52, 28.96], [-11.22, 5.19, 26.44], [-9.64, 7.89, 26.69], [-1.14, 6.16, 36.19], [-2.73, 3.57, 35.97], [-2.09, 2.02, 33.75], [-4.96, 2.53, 33.84], [-1.14, 6.16, 31.37], [-2.73, 3.57, 31.37], [-2.13, 1.99, 28.99], [-4.99, 2.54, 28.94], [-1.2, 6.07, 26.56], [-2.8, 3.36, 26.72], [0.14, 3.05, 36.19], [1.72, 5.64, 35.97], [2.36, 4.09, 33.75], [-0.5, 4.6, 33.84], [0.14, 3.05, 31.37], [1.73, 5.64, 31.37], [2.44, 4.14, 28.98], [-0.52, 4.58, 29.03], [0.17, 3.13, 26.77], [-1.27, 0.63, 26.6], [-5.59, 4.09, 36.19], [-4.0, 6.68, 35.97], [-3.36, 5.13, 33.75], [-6.23, 5.64, 33.84], [-5.59, 4.09, 31.37], [-4.0, 6.68, 31.37], [-3.38, 5.11, 29.02], [-6.21, 5.63, 28.97], [-5.53, 4.19, 26.48], [-3.91, 6.74, 26.74]], "relaxed_positions_A": [[-9.55, 5.01, 7.28], [-6.36, 8.41, 7.01], [-7.95, 7.79, 7.82], [-7.96, 5.84, 7.89], [-11.14, 5.16, 9.79], [-7.96, 8.41, 9.74], [-9.55, 7.79, 10.64], [-9.55, 5.83, 10.65], [-9.55, 5.18, 12.49], [-6.36, 8.41, 12.49], [-7.96, 7.77, 13.41], [-7.96, 5.82, 13.41], [-11.14, 5.18, 15.25], [-7.96, 8.41, 15.25], [-9.55, 7.77, 16.17], [-9.55, 5.82, 16.17], [-9.55, 5.18, 18.01], [-6.36, 8.41, 18.01], [-7.96, 7.77, 18.92], [-7.96, 5.82, 18.92], [-11.14, 5.19, 20.76], [-7.94, 8.42, 20.75], [-9.56, 7.75, 21.58], [-9.53, 5.8, 21.66], [-9.51, 5.16, 23.52], [-6.38, 8.38, 23.56], [-8.14, 7.83, 24.35], [-7.94, 5.85, 24.52], [-6.37, 5.01, 7.28], [-6.36, 3.22, 7.01], [-4.77, 7.79, 7.82], [-4.77, 5.84, 7.89], [-7.96, 5.16, 9.79], [-4.77, 8.41, 9.74], [-6.36, 7.79, 10.64], [-6.37, 5.83, 10.65], [-6.36, 5.18, 12.49], [-6.36, 3.23, 12.49], [-4.77, 7.77, 13.41], [-4.77, 5.82, 13.41], [-7.96, 5.18, 15.25], [-4.77, 8.41, 15.25], [-6.36, 7.77, 16.17], [-6.36, 5.82, 16.17], [-6.36, 5.18, 18.01], [-6.36, 3.23, 18.01], [-4.77, 7.77, 18.92], [-4.77, 5.82, 18.92], [-7.94, 5.18, 20.75], [-4.77, 8.42, 20.77], [-6.36, 7.78, 21.69], [-6.36, 5.83, 21.68], [-6.37, 5.29, 23.54], [-6.34, 3.31, 23.55], [-4.73, 7.87, 24.56], [-4.81, 5.85, 24.61], [-3.18, 5.01, 7.28], [-3.18, 3.22, 7.01], [-4.77, 2.61, 7.82], [-1.59, 5.84, 7.89], [-4.77, 5.16, 9.79], [-4.77, 3.22, 9.74], [-6.36, 2.61, 10.64], [-3.18, 5.83, 10.65], [-3.18, 5.18, 12.49], [-3.18, 3.23, 12.49], [-4.77, 2.59, 13.41], [-1.59, 5.82, 13.41], [-4.77, 5.18, 15.25], [-4.77, 3.23, 15.25], [-3.18, 7.77, 16.17], [-3.18, 5.82, 16.17], [-3.18, 5.18, 18.01], [-3.18, 3.23, 18.01], [-4.77, 2.59, 18.92], [-1.59, 5.82, 18.92], [-4.76, 5.2, 20.77], [-4.77, 3.24, 20.76], [-6.37, 2.61, 21.68], [-3.2, 5.85, 21.71], [-3.22, 5.24, 23.58], [-3.14, 3.3, 23.39], [-4.67, 2.56, 24.19], [-1.57, 5.86, 24.32], [-9.55, 10.2, 7.28], [-9.55, 8.41, 7.01], [1.59, 2.61, 7.82], [-11.14, 5.84, 7.89], [1.59, 5.16, 9.79], [1.59, 3.22, 9.74], [0.0, 2.61, 10.64], [-0.0, 0.65, 10.65], [-9.55, 10.37, 12.49], [-9.55, 8.41, 12.49], [-11.14, 7.77, 13.41], [-11.14, 5.82, 13.41], [1.59, 5.18, 15.25], [1.59, 3.23, 15.25], [0.0, 2.59, 16.17], [0.0, 0.64, 16.17], [-9.55, 10.37, 18.01], [-9.55, 8.41, 18.01], [-11.14, 7.77, 18.92], [-11.14, 5.82, 18.92], [1.59, 5.18, 20.74], [1.56, 3.23, 20.75], [-0.0, 2.59, 21.72], [-0.02, 0.66, 21.64], [3.13, 5.21, 23.48], [-9.61, 8.45, 23.34], [-11.01, 7.69, 24.42], [-11.15, 5.78, 24.26], [-0.0, 5.01, 7.28], [0.0, 3.22, 7.01], [-1.59, 2.61, 7.82], [-1.59, 0.66, 7.89], [-1.59, 5.16, 9.79], [-1.59, 3.22, 9.74], [-3.18, 2.61, 10.64], [-0.0, 5.83, 10.65], [0.0, 5.18, 12.49], [0.0, 3.23, 12.49], [-1.59, 2.59, 13.41], [1.59, 5.82, 13.41], [-1.59, 5.18, 15.25], [-1.59, 3.23, 15.25], [-3.18, 2.59, 16.17], [0.0, 5.82, 16.17], [0.0, 5.18, 18.01], [0.0, 3.23, 18.01], [-1.59, 2.59, 18.92], [1.59, 5.82, 18.92], [-1.6, 5.2, 20.78], [-1.57, 3.25, 20.76], [-3.15, 2.58, 21.61], [0.01, 5.81, 21.67], [0.02, 5.14, 23.52], [0.01, 3.2, 23.65], [-1.7, 2.6, 24.52], [1.57, 5.83, 24.44], [-6.9, 7.16, 36.43], [-8.49, 4.57, 36.21], [-4.67, 8.2, 34.0], [-7.54, 8.71, 34.08], [-6.9, 7.16, 31.62], [-8.49, 4.57, 31.62], [-4.62, 8.25, 29.11], [-7.47, 8.7, 29.09], [-6.81, 7.09, 26.69], [-8.37, 4.56, 26.44], [-11.35, 5.09, 36.43], [-9.77, 7.68, 36.21], [-9.13, 6.13, 34.0], [0.74, 1.46, 34.08], [-11.35, 5.09, 31.62], [-9.76, 7.68, 31.62], [-9.12, 6.13, 29.12], [0.76, 1.49, 29.12], [-11.17, 5.21, 26.47], [-9.62, 7.91, 26.72], [-1.17, 6.13, 36.43], [-2.77, 3.53, 36.21], [-2.13, 1.98, 34.0], [-4.99, 2.5, 34.08], [-1.17, 6.13, 31.62], [-2.76, 3.53, 31.62], [-2.19, 1.92, 29.11], [-5.02, 2.52, 29.07], [-1.26, 6.0, 26.59], [-2.83, 3.29, 26.77], [0.1, 3.02, 36.43], [1.69, 5.61, 36.21], [2.33, 4.05, 34.0], [-0.54, 4.57, 34.08], [0.1, 3.02, 31.62], [1.69, 5.61, 31.62], [2.45, 4.12, 29.11], [-0.56, 4.52, 29.21], [0.19, 3.14, 26.86], [-1.18, 0.67, 26.55], [-5.63, 4.05, 36.43], [-4.04, 6.64, 36.21], [-3.4, 5.09, 34.0], [-6.27, 5.61, 34.08], [-5.63, 4.05, 31.62], [-4.03, 6.64, 31.62], [-3.41, 5.08, 29.17], [-6.24, 5.62, 29.08], [-5.53, 4.18, 26.5], [-3.89, 6.74, 26.8]], "largest_force_eV_per_A": 0.066}, "notes_on_the_results": {"known_limit": "Against measurements of liquid metals on crystals with a gap, this method's works of separation did worse than predicting no change. They are those of ideal, clean faces, and can be many times the measured ones, above all on diamond, SiC and nitrides. Where our DFT code holds a lanthanide's 4f shell in the core, it uses pslibrary's PAW files with an added f projector. That projector was set by agreement with VASP, so a repeat in VASP isn't wholly independent. "}, "run_times": ["structure search with the learned potential PET-MAD and D3 (190 atoms): 504 s on 16 vCPUs (AMD EPYC).", "r²SCAN+rVV10 potentials and edges of a bulk crystal in our DFT code (4 atoms): 6 s on 16 vCPUs (Intel Xeon).", "HSE06 band edges of a bulk crystal in our DFT code (4 atoms): 9 s on 16 vCPUs (Intel Xeon).", "r²SCAN+rVV10 relaxation of a slab in our DFT code, 3 runs (50 to 190 atoms): 152 to 711 s each on 16 vCPUs (Intel Xeon).", "r²SCAN+rVV10 single point of a slab in our DFT code (190 atoms): 390 s on 60 vCPUs (Intel Xeon).", "r²SCAN+rVV10 single point of a slab in our DFT code, 2 runs (50 to 140 atoms): 40 to 429 s each on 16 vCPUs (Intel Xeon)."]}